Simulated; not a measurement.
{"material": "I4₁/amd HfSiO₄(110) on F-43m BN(110)", "family": "junctions of semiconductors and insulators", "design": {"substrate": "BN F-43m", "film": "HfSiO4", "fit": 1}, "method": "One abrupt interface between two stoichiometric slabs in vacuum, at 0 K, with the film strained to the substrate. Indices are on the axes of each space group's standard setting. Each crystal was relaxed beforehand in r²SCAN+rVV10 in VASP. The learned potential PET-MAD ranked its faces and endings, and with D3 chose the arrangement, and but for magnetic metals and some other magnets set the film's thinning and inner displacements and each slab's far face, which DFT holds as they are. r²SCAN+rVV10 in our DFT code (PAW, 480 eV, dipole correction) relaxed up to 6 Å on each side of the interface, and the same atoms of each slab alone, for up to three pairs of endings. The values are those of the pair with the highest work of separation less the cost of its two cuts, which is the potential's less what the bare slabs gain in DFT. Band edges are those of the unstrained bulk crystals in HSE06, plus any spin–orbit shift from r²SCAN in VASP, lined up by the atoms' potentials in each slab's middle, and followed to the interface along any field there.", "check_against_measurements": {"summary": "The valence offsets were compared with published measurements on 103 pairs, whatever face was measured, and the conduction offsets on 40, many of them derived from measured gaps. They were 0.91 and 0.93 eV off (root mean square). Half of the valence offsets were within 0.38 eV, but 19 missed by over 1 eV, and the worst by 3.9 eV. Sorted afterwards, those with a face that is said to be made neutral by a partly filled plane, or with a warning of a field, did no better than predicting no change, and those with a gap of over 6 eV were about 1.2 eV off. The work and the dipole are unchecked. About a fifth of the library was added after this comparison: most of its magnets, ordered alloys and semimetals, every crystal of over 24 atoms, and those with Pr, Nd or a noble gas.", "properties": {"valence offset": {"bar": "missed, with a mean error in a change of 0.92 eV, against a bar of 0.35 and 1.76 for predicting no change", "least_change_taken_as_resolved": "0.95 eV"}, "conduction offset": {"bar": "missed, with a mean error in a change of 0.70 eV, against a bar of 0.35 and 1.42 for predicting no change", "least_change_taken_as_resolved": "0.95 eV"}}}, "known_limit": "Our DFT code often warns that a k-mesh, which is shifted off Γ, lacks the crystal's symmetry. For 107 bulk crystals with that warning, the HSE06 gaps were within 0.1 eV of VASP's. Its effect on the slabs is untested.", "warnings": ["Nothing tests how far the two crystals would react in time, or whether this interface could be grown. Other faces, endings or oxygen contents can give very different values."], "caution": "Some of these results are doubtful; see the notes after them.", "substrate": {"formula": "BN", "space_group": "F-43m", "lattice_lengths_A": [3.611, 3.611, 3.611], "face": "(110)", "cells_in_the_ending": 1, "outer_planes_before_relaxing": "BN, BN at 1.3 Å, BN at 2.6 Å", "on_the_relaxed_bare_face": "each element's outermost atom lies at a depth of 0.0 Å for N and 0.2 Å for B", "hse06_gap_eV": 5.79, "r2scan_rvv10_gap_without_spin_orbit_coupling_eV": 4.96, "spin_orbit_coupling_included": false, "bare_ionisation_energy_eV": 7.97, "bare_electron_affinity_eV": 2.18}, "film": {"formula": "HfSiO4", "space_group": "I4_1/amd", "lattice_lengths_A": [6.557, 6.557, 5.963], "face": "(110)", "cells_in_the_ending": 1, "outer_planes_before_relaxing": "O₂, HfSi at 0.9 Å, O₂ at 1.7 Å, O₂ at 2.3 Å", "on_the_relaxed_bare_face": "each element's outermost atom lies at a depth of 0.0 Å for O, 0.7 Å for Si and 1.0 Å for Hf", "note": "The lattice lengths are the unstrained crystal's, and the bare levels the strained film's.", "hse06_gap_eV": 7.29, "r2scan_rvv10_gap_without_spin_orbit_coupling_eV": 6.06, "spin_orbit_coupling_included": true, "bare_ionisation_energy_eV": 9.69, "bare_electron_affinity_eV": 2.4}, "fit": "2 cells of HfSiO₄(110) on 6 of BN(110), with [001] along [1-1-1], in 55.3 Å² and 228 atoms; the film is strained by +4.9% and −4.6% in the plane and +0.5% along its normal", "values": {"valence_offset_eV": -2.88, "conduction_offset_eV": -1.38, "work_of_separation_J_per_m2": 1.71, "shortest_distance_across_A": 1.49, "interface_dipole_eV": -1.16, "alignment": "staggered (type II), with the lower conduction edge in HfSiO₄ and the higher valence edge in BN"}, "standard_errors": {}, "definitions": {"valence_offset_eV": "The film's valence edge less the substrate's.", "conduction_offset_eV": "The film's conduction edge less the substrate's.", "work_of_separation_J_per_m2": "The energy to part the interface into two relaxed slabs, with the film still strained.", "shortest_distance_across_A": "The shortest distance between an atom of the substrate and one of the film.", "interface_dipole_eV": "How far joining raises the film's levels against the substrate's, from where a common vacuum level puts them."}, "search": ["the learned potential PET-MAD, with D3's dispersion, relaxed 32 placings, and has a work of separation of 1.80 J/m² for this one", "BN ends, before relaxing and in one cell of its face, in BN, BN at 1.3 Å, BN at 2.6 Å", "HfSiO₄ ends, before relaxing and in one cell of its face, in O₂, HfSi at 0.9 Å, O₂ at 1.7 Å, O₂ at 2.3 Å"], "other_endings": [], "bonding": "shortest distance across 1.49 Å (O–B, the film's atom first); contacts within 1.17 times their covalent radii and 0.7 Å of both atoms' shortest: O–B 7.2 per nm² at 1.49–1.55 Å, Si–N 1.8 per nm² at 1.99 Å, Hf–N 3.6 per nm² at 2.16–2.50 Å, Hf–B 1.8 per nm² at 2.95 Å", "structure": {"cell_A": [[5.106, 3.611, 0.0], [-5.106, 7.221, 0.0], [0.0, 0.0, 46.08]], "symbols": "B N B N B N B N B N B N B N B N B N B N B N B N B N B N B N B N B N B N B N B N B N B N B N B N B N B N B N B N B N B N B N B N B N B N B N B N B N B N B N B N B N B N B N B N B N B N B N B N B N B N B N B N B N B N B N B N B N B N B N B N B N B N B N B N B N B N O O Hf Si O O O O Hf Si O O O O Hf Si O O O O Hf Si O O O O Hf Si O O O O Hf Si O O O O Hf Si O O O O Hf Si O O O O Hf Si O O O O Hf Si O O O O Hf Si O O O O Hf Si O O O O Hf Si O O O O Hf Si O O O O Hf Si O O O O Hf Si O O", "substrate_atoms": 132, "positions_from_the_learned_potential_A": [[-2.55, 7.03, 7.11], [-1.28, 6.38, 6.89], [-1.28, 5.41, 8.12], [-2.55, 4.53, 8.13], [2.55, 7.22, 9.46], [-1.28, 6.32, 9.44], [-1.28, 5.42, 10.71], [-2.55, 4.51, 10.71], [-2.55, 7.22, 11.99], [-1.28, 6.32, 11.99], [-1.28, 5.42, 13.26], [-2.55, 4.51, 13.26], [-2.55, 3.61, 14.54], [-1.28, 6.32, 14.54], [-1.28, 5.42, 15.82], [-2.55, 4.51, 15.82], [-2.54, 3.6, 17.05], [-1.28, 6.32, 17.06], [-1.26, 5.41, 18.36], [-2.56, 4.53, 18.34], [2.56, 7.08, 19.37], [-1.25, 6.33, 19.56], [2.55, 3.42, 7.11], [3.83, 2.76, 6.89], [-1.28, 9.02, 8.12], [-2.55, 8.14, 8.13], [-2.55, 7.22, 9.46], [-1.28, 9.93, 9.44], [-1.28, 9.03, 10.71], [-2.55, 8.12, 10.71], [2.55, 3.61, 11.99], [-1.28, 9.93, 11.99], [-1.28, 9.03, 13.26], [-2.55, 8.12, 13.26], [-2.55, 7.22, 14.54], [3.83, 2.71, 14.54], [-1.28, 9.03, 15.82], [-2.55, 8.12, 15.82], [-2.56, 7.23, 17.1], [-1.28, 9.92, 17.1], [-1.3, 9.01, 18.4], [-2.56, 8.12, 18.38], [-2.54, 7.1, 19.63], [-1.28, 9.9, 19.64], [-0.0, 3.42, 7.11], [1.28, 2.76, 6.89], [1.28, 1.8, 8.12], [-0.0, 0.92, 8.13], [0.0, 10.83, 9.46], [1.28, 2.71, 9.44], [1.28, 1.81, 10.71], [0.0, 0.9, 10.71], [-0.0, 3.61, 11.99], [1.28, 2.71, 11.99], [1.28, 1.81, 13.26], [0.0, 0.9, 13.26], [5.11, 3.61, 14.54], [1.28, 2.71, 14.54], [1.28, 1.81, 15.82], [0.0, 0.9, 15.82], [5.1, 3.61, 17.11], [1.28, 2.7, 17.07], [1.27, 1.8, 18.41], [-0.02, 0.91, 18.4], [0.02, 10.75, 19.64], [1.26, 2.72, 19.57], [-0.0, 7.03, 7.11], [1.28, 6.38, 6.89], [1.28, 5.41, 8.12], [-0.0, 4.53, 8.13], [0.0, 3.61, 9.46], [1.28, 6.32, 9.44], [1.28, 5.42, 10.71], [0.0, 4.51, 10.71], [-0.0, 7.22, 11.99], [1.28, 6.32, 11.99], [1.28, 5.42, 13.26], [0.0, 4.51, 13.26], [0.0, 3.61, 14.54], [1.28, 6.32, 14.54], [1.28, 5.42, 15.82], [-0.0, 4.51, 15.82], [0.01, 3.6, 17.07], [1.29, 6.32, 17.08], [1.29, 5.37, 18.33], [0.01, 4.52, 18.31], [0.05, 3.57, 19.56], [1.3, 6.36, 19.69], [-0.0, 10.64, 7.11], [-3.83, 6.38, 6.89], [1.28, 9.02, 8.12], [-0.0, 8.14, 8.13], [0.0, 7.22, 9.46], [-3.83, 6.32, 9.44], [1.28, 9.03, 10.71], [0.0, 8.12, 10.71], [-0.0, 10.83, 11.99], [-3.83, 6.32, 11.99], [1.28, 9.03, 13.26], [-0.0, 8.12, 13.26], [0.0, 7.22, 14.54], [-3.83, 6.32, 14.54], [1.28, 9.03, 15.82], [-0.0, 8.12, 15.82], [-0.0, 7.22, 17.06], [-3.84, 6.32, 17.08], [-3.84, 5.43, 18.4], [0.0, 8.12, 18.37], [-0.02, 7.01, 19.38], [-3.83, 6.31, 19.6], [2.55, 7.03, 7.11], [-1.28, 2.76, 6.89], [3.83, 5.41, 8.12], [2.55, 4.53, 8.13], [2.55, 3.61, 9.46], [-1.28, 2.71, 9.44], [3.83, 5.42, 10.71], [2.55, 4.51, 10.71], [2.55, 7.22, 11.99], [-1.28, 2.71, 11.99], [3.83, 5.42, 13.26], [2.55, 4.51, 13.26], [2.55, 3.61, 14.54], [-1.28, 2.71, 14.54], [3.83, 5.42, 15.82], [2.55, 4.51, 15.82], [2.56, 3.6, 17.09], [-1.27, 2.71, 17.1], [3.83, 5.4, 18.42], [2.56, 4.52, 18.39], [2.51, 3.52, 19.64], [-1.3, 2.84, 19.69], [-0.13, 2.81, 39.19], [-2.4, 5.28, 39.17], [3.84, 4.96, 38.18], [1.28, 3.15, 38.39], [1.0, 1.82, 37.4], [-3.57, 6.3, 37.41], [4.23, 3.59, 36.75], [-1.69, 8.14, 36.77], [-3.83, 7.66, 35.91], [-1.28, 4.05, 35.9], [0.09, 9.44, 35.03], [2.46, 2.27, 35.03], [-2.65, 6.79, 34.44], [0.1, 1.31, 34.43], [1.28, 3.15, 33.56], [3.83, 4.95, 33.56], [-1.73, 5.46, 32.68], [-0.83, 2.65, 32.68], [1.72, 1.75, 32.11], [-4.28, 6.36, 32.11], [-1.28, 4.05, 31.23], [-3.83, 7.66, 31.23], [-2.46, 7.66, 30.35], [-0.1, 0.44, 30.34], [-0.1, 3.15, 29.78], [-2.46, 4.95, 29.78], [3.83, 4.96, 28.9], [1.27, 3.15, 28.9], [0.83, 1.85, 28.02], [-3.39, 6.26, 28.02], [4.27, 3.55, 27.44], [-1.73, 8.17, 27.45], [-3.83, 7.66, 26.56], [-1.28, 4.05, 26.57], [0.1, 9.42, 25.66], [2.46, 2.28, 25.69], [-2.65, 6.79, 24.99], [0.11, 1.29, 25.14], [1.29, 3.2, 24.24], [3.84, 4.9, 24.31], [-1.81, 5.42, 23.21], [-0.79, 2.54, 23.38], [1.74, 1.78, 22.78], [-4.29, 6.36, 22.7], [-1.39, 9.62, 21.81], [-3.82, 7.72, 21.88], [-2.46, 7.82, 20.97], [-0.07, 0.6, 21.0], [-0.13, 8.23, 39.19], [2.7, 3.48, 39.17], [-1.27, 6.76, 38.18], [1.28, 8.57, 38.39], [1.0, 7.23, 37.4], [1.54, 4.49, 37.41], [-0.88, 5.4, 36.75], [-1.69, 2.72, 36.77], [1.27, 5.86, 35.91], [-1.28, 9.47, 35.9], [0.09, 4.02, 35.03], [-2.65, 4.08, 35.03], [2.45, 4.98, 34.44], [0.1, 6.73, 34.43], [1.28, 8.57, 33.56], [-1.28, 6.76, 33.56], [3.38, 3.65, 32.68], [-0.83, 8.06, 32.68], [1.72, 7.16, 32.11], [0.82, 4.56, 32.11], [-1.28, 9.47, 31.23], [1.27, 5.86, 31.23], [2.65, 5.86, 30.35], [-0.1, 5.86, 30.34], [-0.1, 8.56, 29.78], [2.65, 3.15, 29.78], [-1.28, 6.76, 28.9], [1.27, 8.57, 28.9], [0.83, 7.26, 28.02], [1.72, 4.45, 28.02], [-0.83, 5.36, 27.44], [-1.73, 2.75, 27.45], [1.27, 5.86, 26.56], [-1.28, 9.47, 26.57], [0.09, 4.02, 25.69], [-2.64, 4.08, 25.62], [2.46, 4.98, 25.13], [0.11, 6.72, 24.97], [1.19, 8.56, 24.2], [-1.28, 6.74, 24.09], [3.41, 3.6, 23.45], [-0.78, 8.02, 23.17], [1.92, 6.75, 22.15], [0.76, 4.62, 22.88], [-1.28, 3.86, 22.04], [1.38, 5.31, 21.43], [2.55, 4.22, 20.99], [0.06, 4.49, 20.72]], "relaxed_positions_A": [[-2.55, 7.03, 7.11], [-1.28, 6.38, 6.89], [-1.28, 5.41, 8.12], [-2.55, 4.53, 8.13], [2.55, 7.22, 9.46], [-1.28, 6.32, 9.44], [-1.28, 5.42, 10.71], [-2.55, 4.51, 10.71], [-2.55, 7.22, 11.99], [-1.28, 6.32, 11.99], [-1.28, 5.42, 13.26], [-2.55, 4.51, 13.26], [-2.55, 3.61, 14.54], [-1.28, 6.32, 14.54], [-1.28, 5.42, 15.82], [-2.55, 4.51, 15.82], [-2.55, 3.61, 17.06], [-1.28, 6.32, 17.08], [-1.26, 5.41, 18.37], [-2.56, 4.53, 18.36], [2.56, 7.1, 19.38], [-1.25, 6.32, 19.6], [2.55, 3.42, 7.11], [3.83, 2.76, 6.89], [-1.28, 9.02, 8.12], [-2.55, 8.14, 8.13], [-2.55, 7.22, 9.46], [-1.28, 9.93, 9.44], [-1.28, 9.03, 10.71], [-2.55, 8.12, 10.71], [2.55, 3.61, 11.99], [-1.28, 9.93, 11.99], [-1.28, 9.03, 13.26], [-2.55, 8.12, 13.26], [-2.55, 7.22, 14.54], [3.83, 2.71, 14.54], [-1.28, 9.03, 15.82], [-2.55, 8.12, 15.82], [-2.56, 7.23, 17.1], [-1.28, 9.92, 17.1], [-1.3, 9.0, 18.41], [-2.55, 8.12, 18.39], [-2.53, 7.11, 19.63], [-1.27, 9.92, 19.64], [-0.0, 3.42, 7.11], [1.28, 2.76, 6.89], [1.28, 1.8, 8.12], [-0.0, 0.92, 8.13], [0.0, 10.83, 9.46], [1.28, 2.71, 9.44], [1.28, 1.81, 10.71], [0.0, 0.9, 10.71], [0.0, 3.61, 11.99], [1.28, 2.71, 11.99], [1.28, 1.81, 13.26], [0.0, 0.9, 13.26], [5.11, 3.61, 14.54], [1.28, 2.71, 14.54], [1.28, 1.81, 15.82], [0.0, 0.9, 15.82], [5.1, 3.61, 17.11], [1.28, 2.7, 17.08], [1.28, 1.81, 18.42], [-0.01, 0.92, 18.41], [0.02, 10.76, 19.64], [1.27, 2.72, 19.59], [-0.0, 7.03, 7.11], [1.28, 6.38, 6.89], [1.28, 5.41, 8.12], [-0.0, 4.53, 8.13], [0.0, 3.61, 9.46], [1.28, 6.32, 9.44], [1.28, 5.42, 10.71], [0.0, 4.51, 10.71], [0.0, 7.22, 11.99], [1.28, 6.32, 11.99], [1.28, 5.42, 13.26], [0.0, 4.51, 13.26], [0.0, 3.61, 14.54], [1.28, 6.32, 14.54], [1.28, 5.42, 15.82], [0.0, 4.51, 15.82], [0.01, 3.6, 17.08], [1.28, 6.32, 17.09], [1.28, 5.37, 18.33], [0.02, 4.52, 18.32], [0.06, 3.58, 19.57], [1.3, 6.38, 19.71], [-0.0, 10.64, 7.11], [-3.83, 6.38, 6.89], [1.28, 9.02, 8.12], [-0.0, 8.14, 8.13], [0.0, 7.22, 9.46], [-3.83, 6.32, 9.44], [1.28, 9.03, 10.71], [0.0, 8.12, 10.71], [0.0, 10.83, 11.99], [-3.83, 6.32, 11.99], [1.28, 9.03, 13.26], [0.0, 8.12, 13.26], [0.0, 7.22, 14.54], [-3.83, 6.32, 14.54], [1.28, 9.03, 15.82], [0.0, 8.12, 15.82], [-0.01, 7.21, 17.07], [-3.84, 6.32, 17.09], [-3.83, 5.43, 18.41], [0.01, 8.11, 18.39], [-0.02, 7.02, 19.4], [-3.82, 6.3, 19.63], [2.55, 7.03, 7.11], [-1.28, 2.76, 6.89], [3.83, 5.41, 8.12], [2.55, 4.53, 8.13], [2.55, 3.61, 9.46], [-1.28, 2.71, 9.44], [3.83, 5.42, 10.71], [2.55, 4.51, 10.71], [2.55, 7.22, 11.99], [-1.28, 2.71, 11.99], [3.83, 5.42, 13.26], [2.55, 4.51, 13.26], [2.55, 3.61, 14.54], [-1.28, 2.71, 14.54], [3.83, 5.42, 15.82], [2.55, 4.51, 15.82], [2.56, 3.59, 17.09], [-1.28, 2.71, 17.11], [3.83, 5.4, 18.42], [2.56, 4.53, 18.4], [2.51, 3.54, 19.63], [-1.3, 2.87, 19.74], [-0.12, 2.84, 39.16], [-2.39, 5.31, 39.14], [3.85, 4.98, 38.16], [1.29, 3.18, 38.36], [1.01, 1.84, 37.37], [-3.56, 6.32, 37.38], [4.24, 3.62, 36.73], [-1.68, 8.16, 36.74], [-3.82, 7.69, 35.88], [-1.27, 4.08, 35.87], [0.1, 9.46, 35.0], [2.47, 2.3, 35.0], [-2.64, 6.81, 34.41], [0.11, 1.34, 34.4], [1.29, 3.18, 33.53], [3.84, 4.98, 33.53], [-1.72, 5.48, 32.65], [-0.82, 2.67, 32.65], [1.73, 1.77, 32.08], [-4.27, 6.39, 32.08], [-1.27, 4.08, 31.2], [-3.82, 7.69, 31.2], [-2.45, 7.69, 30.32], [-0.09, 0.46, 30.31], [-0.09, 3.17, 29.75], [-2.45, 4.98, 29.75], [3.84, 4.98, 28.87], [1.28, 3.17, 28.87], [0.84, 1.87, 27.99], [-3.38, 6.28, 27.99], [4.28, 3.57, 27.42], [-1.72, 8.19, 27.42], [-3.82, 7.69, 26.54], [-1.27, 4.08, 26.54], [0.11, 9.43, 25.65], [2.46, 2.32, 25.69], [-2.63, 6.84, 25.02], [0.11, 1.31, 25.14], [1.3, 3.23, 24.21], [3.85, 4.93, 24.28], [-1.81, 5.44, 23.24], [-0.79, 2.59, 23.38], [1.73, 1.8, 22.79], [-4.26, 6.39, 22.74], [-1.43, 9.66, 21.78], [-3.81, 7.73, 21.87], [-2.45, 7.84, 20.98], [-0.07, 0.6, 21.02], [-0.12, 8.25, 39.16], [2.71, 3.5, 39.14], [-1.25, 6.79, 38.16], [1.29, 8.59, 38.36], [1.01, 7.26, 37.37], [1.55, 4.52, 37.38], [-0.86, 5.42, 36.73], [-1.68, 2.74, 36.74], [1.28, 5.88, 35.88], [-1.27, 9.49, 35.87], [0.1, 4.05, 35.0], [-2.64, 4.1, 35.0], [2.46, 5.01, 34.41], [0.11, 6.75, 34.4], [1.29, 8.59, 33.53], [-1.27, 6.78, 33.53], [3.39, 3.68, 32.65], [-0.82, 8.09, 32.65], [1.73, 7.19, 32.08], [0.84, 4.58, 32.08], [-1.27, 9.49, 31.2], [1.29, 5.88, 31.2], [2.66, 5.88, 30.32], [-0.09, 5.88, 30.31], [-0.09, 8.59, 29.75], [2.66, 3.17, 29.75], [-1.27, 6.79, 28.87], [1.28, 8.59, 28.87], [0.84, 7.29, 27.99], [1.73, 4.48, 27.99], [-0.82, 5.38, 27.42], [-1.72, 2.77, 27.42], [1.28, 5.88, 26.54], [-1.27, 9.49, 26.54], [0.11, 4.03, 25.69], [-2.64, 4.11, 25.62], [2.48, 5.02, 25.14], [0.12, 6.73, 24.98], [1.2, 8.56, 24.15], [-1.28, 6.77, 24.1], [3.41, 3.62, 23.45], [-0.77, 8.05, 23.18], [1.92, 6.8, 22.18], [0.77, 4.68, 22.89], [-1.28, 3.91, 22.01], [1.4, 5.35, 21.41], [2.56, 4.23, 21.01], [0.09, 4.5, 20.74]], "largest_force_eV_per_A": 0.084}, "notes_on_the_results": {"warnings": ["The joined cell has rearranged, moving an atom of O in HfSiO₄ by 1.6 Å, and another search could end elsewhere.", "Alone, the slab of HfSiO₄ has rearranged, moving an atom of O by 2.1 Å, much as in the joined cell. Its bare levels are that slab's, and the work is measured against it."]}, "run_times": ["structure search with the learned potential PET-MAD and D3 (228 atoms): 719 s on 16 vCPUs (AMD EPYC).", "r²SCAN+rVV10 potentials and edges of a bulk crystal in our DFT code, 2 runs (2 to 12 atoms): 5 to 7 s each on 16 vCPUs (AMD EPYC).", "HSE06 band edges of a bulk crystal in our DFT code, 2 runs (2 to 12 atoms): 6 to 29 s each on 16 vCPUs (AMD EPYC, Intel Xeon).", "r²SCAN+rVV10 relaxation of a slab in our DFT code, 4 runs (96 to 228 atoms): 134 to 1,714 s each on 16 vCPUs (Intel Xeon).", "r²SCAN+rVV10 single point of a slab in our DFT code, 3 runs (96 to 228 atoms): 50 to 174 s each on 16 vCPUs (AMD EPYC, Intel Xeon)."]}